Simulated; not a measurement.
{"formula": "Y8PtAu2", "space_group": "C2/m", "property": "plasma frequency and Fermi velocity", "method": {"name": "r²SCAN", "program": "The DFT code and BoltzTraP2 26.3.1", "known_error": "In our tests on 28 metals, its plasma frequencies missed the measured ones by 13% in the median and were mostly too high, most of all in the magnets Fe and FeSn, at 1.7 and 2.6 times the measured."}, "notes": ["BoltzTraP2 interpolated the bands from 5409 irreducible k-points. The sums over the Fermi surface are at 300 K, without spin–orbit coupling. The plasma frequency is Drude's, unscreened. All electrons are taken to have one mean free path λ, which isn't calculated. Correlations that make electrons heavier are left out.", "These are the figures of the magnetic order that is given, and can change much with that order."], "values": {"plasma_frequency_eV": 1.55, "rms_fermi_velocity_1e5_m_per_s": 2.01, "resistivity_times_mean_free_path_1e-16_ohm_m2": 43.4, "lowest_plasma_frequency_eV": 1.38, "highest_plasma_frequency_eV": 1.65, "resistivity_times_mean_free_path_along_best_axis_1e-16_ohm_m2": 37.5, "resistivity_times_mean_free_path_along_worst_axis_1e-16_ohm_m2": 59.5}, "structure": {"cell": {"a": 17.7, "b": 5.118, "c": 6.811, "beta": 104.54}, "sites": [["Y", "4i", 0.0883, 0, 0.4364], ["Y", "4i", 0.1628, 0, 0.97], ["Y", "4i", 0.2948, 0, 0.6747], ["Y", "4i", 0.4677, 0, 0.2126], ["Pt", "2a", 0, 0, 0], ["Au", "4i", 0.3111, 0, 0.2687]], "relaxed_in": "r²SCAN", "starting_structure": "a guess, made by putting other elements into a known structure and scaling its cell"}, "ground_state": {"method": "r²SCAN", "program": "dft", "energy_above_hull_meV_per_atom": 59, "magnetic_order": "antiferromagnetic"}, "notes_on_the_results": {"notes": ["The plasma frequency is 1.65 eV at 14° from the normal to the bc plane, 1.62 along b and 1.38 at 14° from c, with a root mean square of 1.55. On their own k-mesh, these sums have 0.62 states per eV and atom at the Fermi level.", "The resistivity times λ is 37.5 × 10⁻¹⁶ Ω m² along b, 39.1 at 14° from the normal to the bc plane and 59.5 at 14° from c, with a harmonic mean of 43.4.", "The remaining notes are on the crystal's structure and ground state.", "Each spin is spread over several atoms or lies between them. The spin density's absolute value adds up to 1.37 μB per formula unit, and the moments within atomic spheres, without their signs, to 0.43. The state that counts as parallel spins has a net moment of 0.75 μB per formula unit, though part of that state's own spin density is opposed, so that its absolute value adds up to 1.20. DFT often gives a metal weak moments that the real one lacks, so this one's may not be real."]}, "run_times": {"this_property": ["r²SCAN single point with band energies, 29 runs (22 atoms, 160 k-points, spin-polarised): from 2.2 min to 8.7 min (both of those: bands at 320 k-points) on 16 vCPUs (Intel Xeon), summing to 2.1 h.", "BoltzTraP2, band interpolation and Boltzmann transport, 5 runs (22 atoms): from 4 s (30 bands, 100 irreducible k-points) to 25 s (30 bands, 1,944 irreducible k-points) on 4 vCPUs, summing to 54 s.", "BoltzTraP2, band interpolation and Boltzmann transport (22 atoms, 30 bands, 5,409 irreducible k-points): 97 s on 32 vCPUs (AMD EPYC).", "Together these used 35 vCPU-hours."]}}